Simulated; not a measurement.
{"series": "Paramagnetic pairs with N on a site of O in bixbyite In₂O₃, at the charge +2", "what_changes": "its partner (a small v is a vacancy)", "about": "These values are gathered from the members' own records, and the series may have further members that aren't given here. A pair of members is compared in the methods that have both. The methods disagree on it if two put it in opposite orders, each by more than any stated margin, and it's otherwise too close to tell if one is within that margin. Signs are counted likewise. A percentage is null where the mean size is within the margin. Agreement between methods doesn't show that they're right.", "quantities": [{"quantity": "the principal hyperfine coupling of ¹¹⁵In, for the shell and along the axis where it's largest in HSE06, in MHz", "methods_and_checks": ["These are calculated by DFT in VASP, in HSE06, a dielectric-dependent PBE0, r²SCAN and PBEsol, all at HSE06's static structure, with no spin–orbit coupling. Even in the hybrids, a small isotropic part can be off by tens of per cent or more for that reason, as each record's tests on radicals show. Each cell has one k-point. For the same spin density a coupling goes as 1/S. Against measured couplings, HSE06's median error in size was 7% for nuclei other than transition-metal guests' own, which passed our check, and 39% for those, which missed it: d³ and d⁵ ions were too small, and the d⁷ and d⁸ ions of Co, Ni and Cu too large."], "members": [{"member": "Al_In, S = 1/2", "note": "on site 2 of In's 2 kinds (6 O at a mean 2.19 Å in the crystal)", "HSE06": 93.9, "DD-PBE0": 95.4, "r²SCAN": 114.0, "PBEsol": 141.0}, {"member": "Ga_In, S = 1/2", "note": "on site 2 of In's 2 kinds (6 O at a mean 2.19 Å in the crystal)", "HSE06": 92.7, "DD-PBE0": 94.0, "r²SCAN": 112.0, "PBEsol": 139.0}, {"member": "Mg_In, S = 1", "note": "on site 2 of In's 2 kinds (6 O at a mean 2.19 Å in the crystal)", "HSE06": -28.5, "DD-PBE0": -28.1, "r²SCAN": -28.5, "PBEsol": -5.97}, {"member": "N_O, S = 1", "HSE06": -158.0, "DD-PBE0": -152.0, "r²SCAN": -146.0, "PBEsol": -88.3}, {"member": "Zn_In, S = 1", "note": "on site 2 of In's 2 kinds (6 O at a mean 2.19 Å in the crystal)", "HSE06": -25.2, "DD-PBE0": -24.8, "r²SCAN": -23.6, "PBEsol": -1.3}], "agreement": {"margin": 1.0, "all methods": {"on_each_member's_sign": {"agree": 5, "disagree": 0}, "on_each_pair's_order": {"agree": 10, "disagree": 0}}, "DD-PBE0 against HSE06": {"on_each_member's_sign": {"agree": 5, "disagree": 0}, "on_each_pair's_order": {"agree": 10, "disagree": 0}, "mean_difference": 1.92, "mean_absolute_difference_as_percent_of_the_mean_size": 2.4, "mean_absolute_difference_in_changes_between_members_as_percent_of_their_mean_size": 2.0}, "r²SCAN against HSE06": {"on_each_member's_sign": {"agree": 5, "disagree": 0}, "on_each_pair's_order": {"agree": 10, "disagree": 0}, "mean_difference": 10.6, "mean_absolute_difference_as_percent_of_the_mean_size": 13.3, "mean_absolute_difference_in_changes_between_members_as_percent_of_their_mean_size": 9.3}, "PBEsol against HSE06": {"on_each_member's_sign": {"agree": 5, "disagree": 0}, "on_each_pair's_order": {"agree": 10, "disagree": 0}, "mean_difference": 41.9, "mean_absolute_difference_as_percent_of_the_mean_size": 52.6, "mean_absolute_difference_in_changes_between_members_as_percent_of_their_mean_size": 18.8}}}, {"quantity": "the principal hyperfine coupling of ¹⁷O, for the shell and along the axis where it's largest in HSE06, in MHz", "methods_and_checks": ["These are calculated by DFT in VASP, in HSE06, a dielectric-dependent PBE0, r²SCAN and PBEsol, all at HSE06's static structure, with no spin–orbit coupling. Even in the hybrids, a small isotropic part can be off by tens of per cent or more for that reason, as each record's tests on radicals show. Each cell has one k-point. For the same spin density a coupling goes as 1/S. Against measured couplings, HSE06's median error in size was 7% for nuclei other than transition-metal guests' own, which passed our check, and 39% for those, which missed it: d³ and d⁵ ions were too small, and the d⁷ and d⁸ ions of Co, Ni and Cu too large."], "members": [{"member": "Al_In, S = 1/2", "note": "on site 2 of In's 2 kinds (6 O at a mean 2.19 Å in the crystal)", "HSE06": -95.1, "DD-PBE0": -94.3, "r²SCAN": -109.0, "PBEsol": -86.1}, {"member": "Ga_In, S = 1/2", "note": "on site 2 of In's 2 kinds (6 O at a mean 2.19 Å in the crystal)", "HSE06": -98.4, "DD-PBE0": -97.5, "r²SCAN": -112.0, "PBEsol": -87.8}, {"member": "Mg_In, S = 1", "note": "on site 2 of In's 2 kinds (6 O at a mean 2.19 Å in the crystal)", "HSE06": -52.4, "DD-PBE0": -50.8, "PBEsol": -33.9}, {"member": "N_O, S = 1", "HSE06": -9.47, "DD-PBE0": -9.49, "r²SCAN": -10.5, "PBEsol": -10.5}, {"member": "Zn_In, S = 1", "note": "on site 2 of In's 2 kinds (6 O at a mean 2.19 Å in the crystal)", "HSE06": -61.7, "DD-PBE0": -60.1, "PBEsol": -41.6}]}]}